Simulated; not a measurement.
{"series": "Selective deposition: each precursor on a layer of CF₃COOH [trifluoroacetic acid] on amorphous Si₃N₄ with 4.3 NH₂ and 4.3 NH per nm²", "what_changes": "the precursor", "about": "These values are gathered from the members' own records, and the series may have further members that aren't given here. A pair of members is compared in the methods that have both. The methods disagree on it if two put it in opposite orders, each by more than any stated margin, and it's otherwise too close to tell if one is within that margin. Signs are counted likewise. A percentage is null where the mean size is within the margin. Agreement between methods doesn't show that they're right.", "quantities": [{"quantity": "the whole precursor's adsorption energy on the full layer, in eV", "methods_and_checks": ["Plane-wave PAW DFT on slabs in the DFT code. Learned potentials proposed the structures, r²SCAN+rVV10 converged them, and any other method is a single point on those. Energies have no zero-point terms. Each member has the fastest of its searched reactions, by transition-state theory at 250 °C and 10 Pa, so the sort can change along the series. A product can fall back until its by-product leaves, or until a further step uses it up, which is assumed to take a second. An H atom that splits off an arriving molecule on a metal is assumed not to return. The layer is one packing in a small periodic cell, on an ideal slab, and a missing molecule repeats in every cell. A real layer has a range of gaps, and boundaries and dirt, and can spread aside to make room. A co-reactant can also change it, as by hydrolysing a silane's remaining ligands. So these numbers don't say whether a real film grows. No barrier in a layer has been checked against a measurement. Forty cases on layers were searched again, from another seed and with twice the effort. In r²SCAN+rVV10, 76 bound states moved by 0.06 eV on average (5% of the binding), and three were lower by 0.2 to 0.9 eV. 126 reactions' tops moved by 0.15 eV (13% of their mean distance from the gas's level): 12 were lower by 0.2 to 1.3 eV, and 14 higher by 0.2 to 1.0. So the fastest rate at 250 °C moved over a hundredfold on 17 of 75 faces. Both searches share their potentials and their rules for sites, and can miss the same path. These are calculated steps on ideal slabs, and no forecast of whether or where a film grows, even where the methods agree. A rule that we built on such steps called 22 of 50 published cases of selective deposition rightly (44%), where always saying “no selectivity” gets 25."], "members": [{"member": "Hf(NMe₂)₄ [tetrakis(dimethylamido)hafnium]", "r²SCAN+rVV10": -0.87, "rev-vdW-DF2": -0.62, "optB88-vdW": -1.11, "HSE06-D3(BJ)": -0.59, "ωB97M-V": -0.9}, {"member": "HfCl₄ [hafnium tetrachloride]", "r²SCAN+rVV10": -1.09, "rev-vdW-DF2": -0.67, "optB88-vdW": -1.0, "HSE06-D3(BJ)": -1.03, "ωB97M-V": -1.23}, {"member": "HfCp(NMe₂)₃ [(cyclopentadienyl)tris(dimethylamido)hafnium]", "r²SCAN+rVV10": -0.84, "rev-vdW-DF2": -0.58, "optB88-vdW": -1.05, "HSE06-D3(BJ)": -0.59, "ωB97M-V": -0.9}, {"member": "Mo(CO)₆ [hexacarbonylmolybdenum]", "r²SCAN+rVV10": -0.69, "rev-vdW-DF2": -0.4, "optB88-vdW": -0.79, "HSE06-D3(BJ)": -0.48, "ωB97M-V": -0.7}, {"member": "MoCl₅ [molybdenum pentachloride]", "r²SCAN+rVV10": -0.7, "rev-vdW-DF2": -0.5, "optB88-vdW": -0.82, "HSE06-D3(BJ)": -0.64}, {"member": "MoO₂Cl₂ [dichlorodioxomolybdenum]", "r²SCAN+rVV10": -0.83, "rev-vdW-DF2": -0.54, "optB88-vdW": -0.83, "HSE06-D3(BJ)": -0.84, "ωB97M-V": -0.82}, {"member": "Ru(EtCp)₂ [bis(ethylcyclopentadienyl)ruthenium]", "r²SCAN+rVV10": -0.79, "rev-vdW-DF2": -0.57, "optB88-vdW": -0.96, "HSE06-D3(BJ)": -0.58, "ωB97M-V": -0.83}, {"member": "Ru(tmm)(CO)₃ [tricarbonyl(trimethylenemethane)ruthenium]", "r²SCAN+rVV10": -0.61, "rev-vdW-DF2": -0.41, "optB88-vdW": -0.74, "HSE06-D3(BJ)": -0.44, "ωB97M-V": -0.59}]}, {"quantity": "the energy of the fastest reaction's top on the full layer, from the reactants, in eV"}, {"quantity": "the whole precursor's adsorption energy on the layer with one molecule missing, in eV", "methods_and_checks": ["Plane-wave PAW DFT on slabs in the DFT code. Learned potentials proposed the structures, r²SCAN+rVV10 converged them, and any other method is a single point on those. Energies have no zero-point terms. Each member has the fastest of its searched reactions, by transition-state theory at 250 °C and 10 Pa, so the sort can change along the series. A product can fall back until its by-product leaves, or until a further step uses it up, which is assumed to take a second. An H atom that splits off an arriving molecule on a metal is assumed not to return. The layer is one packing in a small periodic cell, on an ideal slab, and a missing molecule repeats in every cell. A real layer has a range of gaps, and boundaries and dirt, and can spread aside to make room. A co-reactant can also change it, as by hydrolysing a silane's remaining ligands. So these numbers don't say whether a real film grows. No barrier in a layer has been checked against a measurement. Forty cases on layers were searched again, from another seed and with twice the effort. In r²SCAN+rVV10, 76 bound states moved by 0.06 eV on average (5% of the binding), and three were lower by 0.2 to 0.9 eV. 126 reactions' tops moved by 0.15 eV (13% of their mean distance from the gas's level): 12 were lower by 0.2 to 1.3 eV, and 14 higher by 0.2 to 1.0. So the fastest rate at 250 °C moved over a hundredfold on 17 of 75 faces. Both searches share their potentials and their rules for sites, and can miss the same path. These are calculated steps on ideal slabs, and no forecast of whether or where a film grows, even where the methods agree. A rule that we built on such steps called 22 of 50 published cases of selective deposition rightly (44%), where always saying “no selectivity” gets 25."], "members": [{"member": "Hf(NMe₂)₄ [tetrakis(dimethylamido)hafnium]", "r²SCAN+rVV10": -0.8, "rev-vdW-DF2": -0.67, "optB88-vdW": -1.05, "HSE06-D3(BJ)": -0.76, "ωB97M-V": -0.86}, {"member": "HfCl₄ [hafnium tetrachloride]", "r²SCAN+rVV10": -1.03, "rev-vdW-DF2": -0.78, "optB88-vdW": -1.04, "HSE06-D3(BJ)": -1.05, "ωB97M-V": -1.17}, {"member": "HfCp(NMe₂)₃ [(cyclopentadienyl)tris(dimethylamido)hafnium]", "r²SCAN+rVV10": -1.03, "rev-vdW-DF2": -0.89, "optB88-vdW": -1.31, "HSE06-D3(BJ)": -0.94, "ωB97M-V": -1.11}, {"member": "Mo(CO)₆ [hexacarbonylmolybdenum]", "r²SCAN+rVV10": -0.69, "rev-vdW-DF2": -0.53, "optB88-vdW": -0.84, "HSE06-D3(BJ)": -0.66, "ωB97M-V": -0.72}, {"member": "MoCl₅ [molybdenum pentachloride]", "r²SCAN+rVV10": -1.12, "rev-vdW-DF2": -0.88, "optB88-vdW": -1.21, "HSE06-D3(BJ)": -1.14}, {"member": "MoO₂Cl₂ [dichlorodioxomolybdenum]", "r²SCAN+rVV10": -0.98, "rev-vdW-DF2": -0.78, "optB88-vdW": -1.01, "HSE06-D3(BJ)": -1.03, "ωB97M-V": -0.97}, {"member": "Ru(EtCp)₂ [bis(ethylcyclopentadienyl)ruthenium]", "r²SCAN+rVV10": -0.91, "rev-vdW-DF2": -0.74, "optB88-vdW": -1.12, "HSE06-D3(BJ)": -0.81, "ωB97M-V": -0.98}, {"member": "Ru(tmm)(CO)₃ [tricarbonyl(trimethylenemethane)ruthenium]", "r²SCAN+rVV10": -0.77, "rev-vdW-DF2": -0.6, "optB88-vdW": -0.92, "HSE06-D3(BJ)": -0.66, "ωB97M-V": -0.78}]}, {"quantity": "the energy of the fastest reaction's top on the layer with one molecule missing, from the reactants, in eV"}]}